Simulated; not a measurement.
{"material": "amorphous Si₈₅Sc₁₅ oxynitride with 27% N", "family": "silicate, aluminate and oxynitride glasses", "design": {"Al": 0, "Mg": 0, "Sr": 0, "La": 0, "Y": 0, "Sc": 15, "Ta": 0, "Ti": 0, "nitrogen": 27}, "nominal_atomic_percent": {"Si": 31.53, "Sc": 5.56, "O": 45.92, "N": 16.98}, "method": "One small cell of this glass, which a learned potential quenched from the melt. r²SCAN in the DFT code relaxed the atoms without spin, in a cell whose volume the potential had set, and HSE06 was run on the result. A gap lies between a cell's highest filled and lowest empty levels at Γ, so tail and defect states count. The formation energy is from the elements' crystals and O₂ and N₂ molecules, with no correction. The quench is many orders of magnitude faster than any real melt's, and the glass has no hydrogen or pores, so a deposited film may be denser or lighter. This composition may crystallise, unmix or lose nitrogen when it is really melted.", "check_against_measurements": "None of these values has been checked against measurements.", "atoms_in_the_cell": {"N": 13, "O": 36, "Sc": 5, "Si": 24}, "shows_crystalline_order": false, "formation_energy_ev_per_atom": -2.473, "r2scan_gap_ev": 3.127, "hse06_gap_ev": 4.337, "relaxation": {"converged": true, "steps": 10, "energy_change_ev": -0.136, "largest_force_left_ev_per_angstrom": 0.017}, "structure_from_the_learned_potential": {"cubic_cell_side_angstrom": 10.066, "positions_angstrom": {"N": [[6.593, 2.208, 9.776], [7.184, 4.776, 8.978], [7.844, 1.188, 4.774], [7.428, 1.273, 1.892], [8.777, 0.631, 9.297], [6.805, 9.27, 9.766], [2.353, 2.763, 7.973], [7.742, 4.137, 1.611], [3.211, 3.982, 0.254], [0.007, 2.455, 6.211], [2.618, 2.767, 2.381], [0.094, 1.989, 3.534], [7.388, 2.887, 6.994]], "O": [[4.372, 7.779, 3.13], [1.758, 0.012, 2.66], [2.578, 1.6, 5.56], [5.91, 8.002, 5.263], [7.037, 0.163, 7.175], [3.015, 5.484, 8.087], [6.159, 7.27, 8.377], [9.604, 4.969, 7.017], [5.264, 1.534, 5.822], [5.184, 2.876, 1.861], [0.781, 4.733, 1.961], [0.174, 9.141, 0.809], [0.064, 9.98, 5.653], [2.25, 7.756, 1.518], [7.078, 5.844, 6.203], [3.694, 0.387, 7.622], [5.715, 10.015, 3.483], [8.889, 8.454, 7.704], [0.226, 7.783, 3.094], [4.904, 3.585, 8.137], [8.98, 7.703, 5.333], [5.788, 4.797, 4.231], [3.568, 1.34, 0.043], [8.062, 9.009, 3.153], [3.321, 5.571, 2.351], [6.844, 6.671, 0.889], [2.109, 4.121, 5.521], [0.634, 1.665, 0.925], [8.411, 4.129, 4.812], [1.149, 7.738, 6.7], [3.634, 6.199, 5.557], [8.011, 6.276, 3.558], [4.553, 7.531, 0.507], [3.78, 9.453, 5.137], [9.072, 6.135, 9.848], [1.41, 0.34, 8.877]], "Sc": [[5.311, 6.75, 6.611], [1.863, 5.929, 6.582], [3.826, 4.727, 4.302], [9.336, 3.865, 2.876], [8.295, 6.219, 7.984]], "Si": [[1.085, 8.699, 2.063], [8.799, 7.702, 3.731], [9.596, 1.32, 4.98], [3.691, 7.168, 1.829], [7.234, 5.322, 4.669], [7.769, 5.378, 0.393], [7.867, 9.562, 8.381], [6.736, 2.807, 1.331], [0.226, 0.438, 9.985], [7.277, 0.367, 3.344], [6.861, 1.447, 6.177], [6.525, 3.353, 8.476], [3.39, 4.024, 8.623], [2.292, 4.387, 1.645], [9.907, 8.551, 6.338], [1.711, 2.747, 6.341], [3.859, 0.722, 6.032], [3.778, 2.574, 1.096], [4.968, 8.79, 4.245], [1.304, 1.588, 2.456], [6.07, 7.705, 9.96], [8.87, 3.647, 6.404], [2.761, 1.214, 8.666], [7.363, 0.759, 0.248]]}}, "structure_relaxed_by_dft": {"cubic_cell_side_angstrom": 10.066, "positions_angstrom": {"N": [[6.594, 2.221, 9.777], [7.211, 4.789, 9.007], [7.846, 1.196, 4.783], [7.422, 1.274, 1.886], [8.762, 0.653, 9.262], [6.817, 9.257, 9.777], [2.384, 2.776, 7.957], [7.736, 4.127, 1.624], [3.22, 3.971, 0.258], [0.029, 2.47, 6.177], [2.612, 2.71, 2.357], [0.094, 1.939, 3.507], [7.402, 2.897, 7.002]], "O": [[4.305, 7.797, 3.133], [1.733, 10.011, 2.615], [2.59, 1.638, 5.541], [5.904, 8.0, 5.234], [7.011, 0.174, 7.178], [3.035, 5.503, 8.108], [6.119, 7.279, 8.385], [9.643, 4.929, 7.075], [5.27, 1.539, 5.808], [5.176, 2.837, 1.868], [0.787, 4.698, 1.995], [0.157, 9.128, 0.737], [0.073, 9.976, 5.647], [2.204, 7.68, 1.467], [7.123, 5.855, 6.246], [3.691, 0.396, 7.601], [5.712, 10.012, 3.481], [8.858, 8.454, 7.685], [0.174, 7.735, 3.008], [4.93, 3.617, 8.14], [9.049, 7.678, 5.307], [5.786, 4.808, 4.304], [3.581, 1.33, 0.014], [8.08, 9.047, 3.17], [3.318, 5.546, 2.37], [6.8, 6.664, 0.89], [2.134, 4.168, 5.548], [0.62, 1.645, 0.916], [8.446, 4.175, 4.811], [1.137, 7.75, 6.786], [3.647, 6.247, 5.567], [7.926, 6.336, 3.568], [4.522, 7.547, 0.51], [3.774, 9.475, 5.126], [9.079, 6.161, 9.927], [1.399, 0.355, 8.842]], "Sc": [[5.358, 6.758, 6.624], [1.903, 5.957, 6.619], [3.84, 4.784, 4.34], [9.335, 3.792, 2.859], [8.386, 6.192, 8.062]], "Si": [[1.044, 8.651, 1.987], [8.785, 7.717, 3.722], [9.609, 1.314, 4.973], [3.663, 7.153, 1.821], [7.244, 5.356, 4.707], [7.761, 5.39, 0.427], [7.854, 9.557, 8.373], [6.728, 2.802, 1.337], [0.211, 0.448, 9.949], [7.272, 0.382, 3.344], [6.862, 1.463, 6.184], [6.548, 3.377, 8.482], [3.413, 4.033, 8.624], [2.291, 4.335, 1.655], [9.909, 8.547, 6.355], [1.731, 2.781, 6.336], [3.856, 0.742, 6.021], [3.783, 2.546, 1.082], [4.946, 8.792, 4.235], [1.303, 1.529, 2.429], [6.043, 7.705, 9.96], [8.887, 3.65, 6.413], [2.756, 1.216, 8.65], [7.357, 0.76, 0.239]]}}, "run_times": ["a learned potential's quench at 7 K/ps in LAMMPS, 4 melts to a run, 4 runs (399 to 402 atoms): 5,190 to 5,293 s each on 4 vCPUs (AMD EPYC).", "a learned potential's quench of 6 small cells in LAMMPS (81 atoms): 215 s on 4 vCPUs (AMD EPYC).", "r²SCAN relaxation, 6 runs (78 to 81 atoms): 31 to 63 s each on 16 vCPUs (AMD EPYC).", "r²SCAN single point, 6 runs (78 to 81 atoms): 5 to 13 s each on 16 vCPUs (AMD EPYC).", "HSE06 single point, 6 runs (78 to 81 atoms): 12 to 22 s each on 16 vCPUs (AMD EPYC)."]}